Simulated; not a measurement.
{"series": "Pd at the grain boundaries of Ir (fcc)", "what_changes": "the boundary", "about": "These values are gathered from the members' own records, and the series may have further members that aren't given here. A pair of members is compared in the methods that have both. The methods disagree on it if two put it in opposite orders, each by more than any stated margin, and it's otherwise too close to tell if one is within that margin. Signs are counted likewise. A percentage is null where the mean size is within the margin. Agreement between methods doesn't show that they're right.", "quantities": [{"quantity": "segregation energy, in eV: the guest's lowest form at the boundary less its lowest in the bulk, so negative where it's bound", "methods_and_checks": ["r²SCAN relaxations, from a learned potential's search, with the other methods as single points on those structures, scaled to their own lattices. They're at 0 K, with one guest in a small periodic cell. In our tests on 14 cases in metals, twice the area moved the lowest segregation energy by 0.04 eV on average (6% of the mean size, and at most 0.20 eV), and the change in the work of separation by 0.05 eV on average (5% of the mean size, and at most 0.39 eV). Harder searches on other potentials found a form over 0.05 eV lower, in the bulk or at the boundary, in none of 40 random cases, and on the faces in 1 of 40. This sort missed its lab check, of segregation energies in metals. Differences between guests' enthalpies in one metal were off by 0.43 eV, or 139% of their measured size. The median of three of our higher-energy boundaries stood for a polycrystal. Ours is the lowest site's energy at 0 K, while a measurement is made hot, and averages over many sites."], "members": [{"member": "Σ11 (113)[1-10] symmetric tilt boundary", "r²SCAN": -0.23, "PBEsol": -0.22, "RPBE": -0.23}, {"member": "Σ5 (310)[001] symmetric tilt boundary", "r²SCAN": -0.62, "PBEsol": -0.56, "RPBE": -0.59}], "agreement": {"margin": 0.05, "all methods": {"on_each_member's_sign": {"agree": 2, "disagree": 0}, "on_each_pair's_order": {"agree": 1, "disagree": 0}}, "PBEsol against r²SCAN": {"on_each_member's_sign": {"agree": 2, "disagree": 0}, "on_each_pair's_order": {"agree": 1, "disagree": 0}, "mean_difference": 0.035, "mean_absolute_difference_as_percent_of_the_mean_size": 8.2, "mean_absolute_difference_in_changes_between_members_as_percent_of_their_mean_size": 12.8}, "RPBE against r²SCAN": {"on_each_member's_sign": {"agree": 2, "disagree": 0}, "on_each_pair's_order": {"agree": 1, "disagree": 0}, "mean_difference": 0.015, "mean_absolute_difference_as_percent_of_the_mean_size": 3.5, "mean_absolute_difference_in_changes_between_members_as_percent_of_their_mean_size": 7.7}}}, {"quantity": "change in the ideal work of separation, in eV for each guest, when the boundary is parted into two free faces, with the guest in its lowest form on or just under either face", "methods_and_checks": ["r²SCAN relaxations, from a learned potential's search, with the other methods as single points on those structures, scaled to their own lattices. They're at 0 K, with one guest in a small periodic cell. In our tests on 14 cases in metals, twice the area moved the lowest segregation energy by 0.04 eV on average (6% of the mean size, and at most 0.20 eV), and the change in the work of separation by 0.05 eV on average (5% of the mean size, and at most 0.39 eV). Harder searches on other potentials found a form over 0.05 eV lower, in the bulk or at the boundary, in none of 40 random cases, and on the faces in 1 of 40. This sort passed its lab check, of the sign of a guest's effect on cohesion in metals. Most of those measurements are loose, and the size of the change is unchecked."], "members": [{"member": "Σ11 (113)[1-10] symmetric tilt boundary", "r²SCAN": -0.75, "PBEsol": -0.7, "RPBE": -0.8}, {"member": "Σ5 (310)[001] symmetric tilt boundary", "r²SCAN": -0.68, "PBEsol": -0.72, "RPBE": -0.69}], "agreement": {"margin": 0.05, "all methods": {"on_each_member's_sign": {"agree": 2, "disagree": 0}, "on_each_pair's_order": {"agree": 0, "disagree": 0, "too_close_to_tell": 1}}, "PBEsol against r²SCAN": {"on_each_member's_sign": {"agree": 2, "disagree": 0}, "on_each_pair's_order": {"agree": 0, "disagree": 0, "too_close_to_tell": 1}, "mean_difference": 0.005, "mean_absolute_difference_as_percent_of_the_mean_size": 6.3, "mean_absolute_difference_in_changes_between_members_as_percent_of_their_mean_size": 128.6}, "RPBE against r²SCAN": {"on_each_member's_sign": {"agree": 2, "disagree": 0}, "on_each_pair's_order": {"agree": 1, "disagree": 0}, "mean_difference": -0.03, "mean_absolute_difference_as_percent_of_the_mean_size": 4.2, "mean_absolute_difference_in_changes_between_members_as_percent_of_their_mean_size": 57.1}}}]}